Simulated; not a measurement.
{"reaction": "Hf(CH3O)(MeCp)2(CH3) + B(OH)(OSiH3)2 → Hf(OB(OSiH3)2)(CH3O)(MeCp)(CH3) + MeCpH", "site": "B(OH)(OSiH3)2 stands for boron's hydroxyl. The surface is silica.", "what": "Exchange. It breaks Hf–C and H–O, and makes Hf–O and H–C.", "abbreviations": {"MeCpH": "1-methylcyclopentadiene, C6H8", "MeCp": "methylcyclopentadienyl, C6H7"}, "about": "In area-selective deposition, unwanted growth often starts at a few sites or flaws of the surface that should stay bare. This is one first reaction at such a site, of a precursor, a fragment of one, an inhibitor, a co-reactant or a by-product. The second reactant is a small molecule that stands for one site of a surface, and its other groups only cap the bonds that would go on into the solid. It's free in the gas, so it lacks the solid's stiffness, crowding and neighbouring sites, and a cap that bends round and binds can set a value or a trend. Each molecule is taken as a monomer, though some dimerise, as many of Al's do. The entropies and rates are those of two free molecules, so they don't give a chance of sticking to a surface. The reaction was listed by rule, so the same pair may react faster in another way, and its molecules may never have been made. A complex may be held by a cap, and needn't be the lowest. Formulas show which atoms were joined at the start, and no multiple bonds.", "method": {"program": "PySCF 2.15.1, in Gaussian basis sets with density fitting. Elements beyond Kr have scalar-relativistic core potentials, and lighter ones no relativity.", "search": "The learned potential OrbMol-v2 searched each molecule's shapes, conformers and spins. It sought the path from random guesses with the bonds half made, and by drawing the free molecules together, and followed each saddle down on both sides. Isomers of one complex are taken to interconvert freely.", "structures": "The lowest few forms of each molecule and the lowest path's saddles were relaxed in ωB97X-D3(BJ), in def2-TZVP with def2-SVP on C and H. So were that path's intermediates, and the reactants' complex and the deepest one where the potential binds them by over 34 kJ/mol, in one whole spin. That functional also gave the harmonic vibrations (by finite differences), the dipoles, the Mayer bond orders and the Hirshfeld charges, whose free atoms are spherical, spin-restricted Hartree–Fock ones.", "energies": "Single points on those structures in def2-TZVPD, with no counterpoise correction. ωB97M-V is the main method, and each molecule has the spin that is lowest in it. Open shells are unrestricted, and so is a singlet saddle, pair's complex or molecule with a partly filled d shell, where ωB97X-D3(BJ) finds that lower. Those states were tested for stability only in that functional, from which the others start. The d⁰ molecules of Cr, Ru and Os were tested too, unless a doubt says otherwise, but are taken as open shells only where all four functionals prefer that by 8 kJ/mol or more, since exact exchange favours it. Other singlet molecules are restricted and untested. r²SCAN has no exact exchange, and usually puts barriers too low. Spin–orbit coupling is left out, but for the levels of free O, OH and halogen atoms, which are from separate first-order PBE0 runs in our DFT code.", "thermal_terms": "Ideal gases at 1 bar, of rigid rotors with unscaled harmonic vibrations, each in one conformer. The entropy of modes under about 100 cm⁻¹ is damped by Grimme's formula. All the methods share these terms.", "rates": "Transition-state theory from the free reactants over each saddle, with Eckart's tunnelling. That is in series with their meeting, as hard spheres 5 Å across, and with the products' parting, by detailed balance with such a meeting (or for a single product, with its falling apart at kT/h). They're forward rates, in the limit of high pressure, with any complex in a steady state. An error of 10 kJ/mol changes one eightfold at 300 °C. The shared entropies' error can be tenfold too, and isn't in the spread."}, "known_errors": ["Against measurements on small molecules, ωB97M-V missed three of our five marks. Its reaction enthalpies are off by 7 kJ/mol on average (8%) in 27 cases with no transition metal, which passed, and by 20 (24%) in 14 with one, which missed. Its 16 rates of abstraction are off threefold on average, which passed. Its 12 other rates are off twentyfold, and their changes between like cases by 106%, which missed. The worst are its only two of transition metals: Ti(NMe2)4 with NH3 is ten million times too slow, for no known reason, and Fe(CO)4 with H2, which changes spin, 20,000 times too fast. Its 20 activation energies are off by 7 kJ/mol (42%), which missed. In that order CCSD(T), which lacks that Ti case, is off by 6%, 16%, elevenfold, eightfold and 21%. Four more cases have no calculated rate. Nearly all the rates are of silanes and germanes, and none is of Mo, W, Ru, Rh or Ir, nor of an exchange between centres, a silylation, an addition to an oxo or a transfer of O.", "In 47 random cases with a rate, most of them small, a separate search from other random starts gave one over ten times higher in 1 (2%), by 300,000 times, and over ten times lower in 2.", "DFT refines only the potential's lowest saddle for a stage, unless that fails. ", "No site's model was checked against a measurement on a surface. So a small difference between two sites may be chance."], "molecules": {"Hf(CH3O)(MeCp)2(CH3)": {"spin": "singlet", "reacting_bonds": ["Hf–C 2.50 Å, order 0.37; summed over that group's 5 donor atoms, 1.63"], "charges_e": ["Hf +0.56"], "dipole_D": 1.67, "symmetry_number": 1}, "B(OH)(OSiH3)2": {"spin": "singlet", "reacting_bonds": ["H–O 0.96 Å, order 0.91"], "dipole_D": 0.68, "symmetry_number": 1}, "Hf(OB(OSiH3)2)(CH3O)(MeCp)(CH3)": {"spin": "singlet", "reacting_bonds": ["Hf–O 1.98 Å, order 0.87"], "charges_e": ["Hf +0.70"], "dipole_D": 3.24, "symmetry_number": 1}, "MeCpH": {"spin": "singlet", "reacting_bonds": ["H–C 1.11 Å, order 0.92"], "dipole_D": 0.74, "symmetry_number": 1}}, "reaction_enthalpy_at_298_K_kJ_mol": {"ωB97M-V": -13.4, "PW6B95-D3(BJ)": -9.3, "PBE0-D3(BJ)": -13.6, "r²SCAN-D4": -19.3, "range": "10.0 kJ/mol, 72% of their mean size", "signs": "agree"}, "of_which_zero_point_kJ_mol": -7.2, "reaction_entropy_at_298_K_J_mol_K": 12.8, "ωB97M-V_reaction_free_energy_at_1_bar_kJ_mol": {"100 °C": -17.6, "200 °C": -17.9, "300 °C": -18.0, "400 °C": -18.0}, "paths": [{"whole_spin": "singlet", "tries": 224, "path": "The lowest found. A lower one may exist.", "stages": [{"saddle_between": "the reactants' complex and the products' complex, by descents on the potential, whose saddle is like this one", "imaginary_mode_cm-1": "1155i", "enthalpy_over_the_free_reactants_at_298_K_kJ_mol": {"ωB97M-V": 62.0, "PW6B95-D3(BJ)": 68.1, "PBE0-D3(BJ)": 57.2, "r²SCAN-D4": 45.2, "range": "22.9 kJ/mol, 39% of their mean size", "signs": "agree"}, "of_which_zero_point_kJ_mol": -11.3, "entropy_at_298_K_J_mol_K": -207.1, "parting": ["Hf–C 2.64 Å, order 0.36; summed over that group's 5 donor atoms, 0.67", "H–O 1.27 Å, order 0.30"], "forming": ["Hf–O 2.15 Å, order 0.46", "H–C 1.36 Å, order 0.53"], "charge_on_the_first_reactants_atoms_e": 0.14, "structure_Å": "Hf 0.00 0.00 0.00; C -1.11 -1.37 -1.43; H -0.99 -2.46 -1.33; H -0.85 -1.10 -2.47; H -2.20 -1.16 -1.33; C 3.82 0.25 -2.71; H 3.81 1.32 -2.43; H 3.26 0.14 -3.65; H 4.87 -0.03 -2.89; C 3.21 -0.59 -1.62; C 3.69 -0.64 -0.25; H 4.68 -0.32 0.07; C 2.84 -1.55 0.46; H 2.96 -1.84 1.51; C 1.79 -1.90 -0.38; H 1.01 -2.63 -0.15; C 2.03 -1.31 -1.68; H 1.42 -1.45 -2.57; C 1.31 0.64 3.26; H 2.24 0.21 2.86; H 1.25 0.38 4.33; H 1.37 1.73 3.19; C 0.10 0.12 2.53; C -1.01 0.89 2.09; H -1.10 1.97 2.17; C -1.96 0.01 1.50; H -2.91 0.30 1.05; C -1.44 -1.31 1.58; H -1.93 -2.21 1.20; C -0.17 -1.24 2.21; H 0.48 -2.08 2.41; C -1.91 1.90 -1.65; H -2.74 2.04 -0.93; H -2.21 1.13 -2.38; H -1.75 2.85 -2.18; O -0.73 1.51 -0.99; O 1.83 1.12 0.21; H 2.84 0.38 0.04; B 2.12 2.37 0.64; O 3.43 2.69 0.90; Si 3.95 4.16 1.47; H 5.43 4.09 1.53; H 3.54 5.25 0.55; H 3.40 4.41 2.83; O 1.15 3.31 0.87; Si 0.02 4.21 0.09; H -1.35 3.81 0.51; H 0.23 5.62 0.53; H 0.18 4.14 -1.38"}], "lowest_complexes_found": [{"what": "the reactants' complex", "enthalpy_over_the_free_reactants_at_298_K_kJ_mol": {"ωB97M-V": -69.1, "PW6B95-D3(BJ)": -63.0, "PBE0-D3(BJ)": -59.6, "r²SCAN-D4": -57.4, "range": "11.7 kJ/mol, 19% of their mean size", "signs": "agree"}, "entropy_at_298_K_J_mol_K": -242.2, "parting": ["Hf–C 2.49 Å, order 0.39; summed over that group's 5 donor atoms, 1.75", "H–O 0.96 Å, order 0.89"], "forming": ["Hf–O 2.24 Å, order 0.38", "H–C 3.58 Å, order 0.00"], "other_bonds_between_the_two": ["O–B 1.50 Å, order 0.79"], "charge_on_the_first_reactants_atoms_e": 0.25}]}], "rates": {"°C": [100, 200, 300, 400], "log10_rate_constant_cm3_per_molecule_and_s": {"ωB97M-V": [-25.6, -23.8, -22.6, -21.7], "PW6B95-D3(BJ)": [-26.4, -24.5, -23.2, -22.2], "PBE0-D3(BJ)": [-24.9, -23.3, -22.2, -21.3], "r²SCAN-D4": [-23.2, -22.0, -21.1, -20.4], "range": [3.2, 2.5, 2.1, 1.8]}, "ωB97M-V_log10_chance_per_collision": [-15.9, -14.2, -13.0, -12.2], "ωB97M-V_limited_at_300_°C_by": "a saddle", "ωB97M-V_tunnelling_factor_at_the_highest_saddle": [2.6, 1.8, 1.5, 1.3]}, "doubts": ["Some of these results are doubtful; see the notes after them."], "notes_on_the_results": {"doubts": ["On the potential the singlet saddle's descent towards the reactants stops in a strained form, about 48 kJ/mol over them. The way between the two wasn't sought, so the barrier may be higher."]}, "run_times": ["search over shapes, conformers and spins, with the learned potential OrbMol-v2, 2 runs (35 to 36 atoms): 295 to 297 s each on 16 vCPUs (AMD EPYC).", "ωB97X-D3(BJ) relaxations and vibrations, and single points in four functionals, in PySCF (36 atoms): 8,254 s on 16 vCPUs (AMD EPYC).", "search over shapes, conformers and spins, with the learned potential OrbMol-v2, 2 runs (13 to 14 atoms): 27 to 47 s each on 4 vCPUs (AMD EPYC).", "ωB97X-D3(BJ) relaxations and vibrations, and single points in four functionals, in PySCF (13 atoms): 347 s on 8 vCPUs (AMD EPYC).", "ωB97X-D3(BJ) relaxations and vibrations, and single points in four functionals, in PySCF (35 atoms): 4,566 s on 32 vCPUs (AMD EPYC).", "ωB97X-D3(BJ) relaxations and vibrations, and single points in four functionals, in PySCF (14 atoms): 354 s on 4 vCPUs (AMD EPYC).", "search for a reaction's path, with the learned potential OrbMol-v2 (49 atoms): 4,516 s on 16 vCPUs (AMD EPYC).", "ωB97X-D3(BJ) saddle search and vibrations, and single points in four functionals, in PySCF (49 atoms): 20,654 s on 32 vCPUs (AMD EPYC).", "ωB97X-D3(BJ) relaxation of a complex, its vibrations, and single points in four functionals, in PySCF (49 atoms): 24,804 s on 32 vCPUs (Intel Xeon).", "search for a reaction's path, with the learned potential OrbMol-v2 (49 atoms): 3,316 s on 32 vCPUs (AMD EPYC)."]}